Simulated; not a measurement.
{"reaction": "Co(CH2CHCH2)(CO)3 + BCl3 → CoCl(CO)3 + BCl2CH2CHCH2", "what": "Exchange of ligands in the gas: CH2CHCH2 on Co changes places with Cl on the B of BCl3.", "abbreviations": {"CH2CHCH2": "allyl"}, "about": "One reaction of two uncharged molecules in the gas. The first is a precursor for atomic layer or chemical vapour deposition, a fragment of one or the product of its earlier exchanges, and the other a co-reactant, etchant, by-product or radical that it may meet. Such reactions run where doses overlap, and are only analogues of those on a surface. The reaction was listed by rule, so the same pair may react faster in another way, and its molecules may never have been made. Each is taken as a monomer, though some, such as BH3 and many of Al's, dimerise. Formulas show which atoms are joined, and no multiple bonds.", "method": {"program": "PySCF 2.15.1, in Gaussian basis sets with density fitting. Elements beyond Kr have scalar-relativistic core potentials, and lighter ones no relativity.", "search": "The learned potential OrbMol-v2 searched each molecule's shapes, conformers and spins. It sought the path from random guesses with the bonds half made, and by drawing the free molecules together, and followed each saddle down on both sides. Isomers of one complex are taken to interconvert freely.", "structures": "The lowest few forms of each molecule and the lowest path's saddles were relaxed in ωB97X-D3(BJ), in def2-TZVP with def2-SVP on C and H. So were that path's intermediates, and the reactants' complex and the deepest one where the potential binds them by over 34 kJ/mol, in one whole spin. That functional also gave the harmonic vibrations (by finite differences), the dipoles, the Mayer bond orders and the Hirshfeld charges, whose free atoms are spherical, spin-restricted Hartree–Fock ones. A structure that is marked as repeated is ωB97X-V's instead, as are its vibrations.", "energies": "Single points on those structures in def2-TZVPD, with no counterpoise correction. ωB97M-V is the main method, and each molecule has the spin that is lowest in it. Open shells are unrestricted, and so is a singlet saddle, pair's complex or molecule with a partly filled d shell, where ωB97X-D3(BJ) finds that lower. Those states were tested for stability only in that functional, from which the others start. The d⁰ molecules of Cr, Ru and Os were tested too, unless a doubt says otherwise, but are taken as open shells only where all four functionals prefer that by 8 kJ/mol or more, since exact exchange favours it. Other singlet molecules are restricted and untested. r²SCAN has no exact exchange, and usually puts barriers too low. Spin–orbit coupling is left out, but for the levels of free O, OH and halogen atoms, which are from separate first-order PBE0 runs in our DFT code.", "CCSD(T)": "On restricted Hartree–Fock orbitals with a frozen core, in def2-TZVPP, plus MP2's change on going to def2-QZVPP. It isn't extrapolated to a complete basis. Transition metals' outer s and p shells, and the d shells of Ga to Br and In to I, are correlated in these valence bases with no counterpoise correction, which overbinds their saddles and complexes (by up to 26 kJ/mol, or 39%, in a few tests in MP2).", "thermal_terms": "Ideal gases at 1 bar, of rigid rotors with unscaled harmonic vibrations, each in one conformer. The entropy of modes under about 100 cm⁻¹ is damped by Grimme's formula. All the methods share these terms.", "rates": "Transition-state theory from the free reactants over each saddle, with Eckart's tunnelling. That is in series with their meeting, as hard spheres 5 Å across, and with the products' parting, by detailed balance with such a meeting (or for a single product, with its falling apart at kT/h). They're forward rates, in the limit of high pressure, with any complex in a steady state. An error of 10 kJ/mol changes one eightfold at 300 °C. The shared entropies' error can be tenfold too, and isn't in the spread."}, "known_errors": ["Against measurements on small molecules, ωB97M-V missed three of our five marks. Its reaction enthalpies are off by 7 kJ/mol on average (8%) in 27 cases with no transition metal, which passed, and by 20 (24%) in 14 with one, which missed. Its 16 rates of abstraction are off threefold on average, which passed. Its 12 other rates are off twentyfold, and their changes between like cases by 106%, which missed. The worst are its only two of transition metals: Ti(NMe2)4 with NH3 is ten million times too slow, for no known reason, and Fe(CO)4 with H2, which changes spin, 20,000 times too fast. Its 20 activation energies are off by 7 kJ/mol (42%), which missed. In that order CCSD(T), which lacks that Ti case, is off by 6%, 16%, elevenfold, eightfold and 21%. Four more cases have no calculated rate. Nearly all the rates are of silanes and germanes, and none is of Mo, W, Ru, Rh or Ir, nor of an exchange between centres, a silylation, an addition to an oxo or a transfer of O.", "In 47 random cases with a rate, most of them small, a separate search from other random starts gave one over ten times higher in 1 (2%), by 300,000 times, and over ten times lower in 2.", "DFT refines only the potential's lowest saddle for a stage, unless that fails. "], "molecules": {"Co(CH2CHCH2)(CO)3": {"spin": "singlet", "reacting_bonds": ["Co–C 1.99 Å, order 0.48; summed over that group's 3 donor atoms, 1.93"], "charges_e": ["Co -0.02"], "dipole_D": 1.75, "symmetry_number": 1}, "BCl3": {"spin": "singlet", "reacting_bonds": ["B–Cl 1.74 Å, order 1.33"], "charges_e": ["B +0.16"], "dipole_D": 0.0, "symmetry_number": 6}, "CoCl(CO)3": {"spin": "triplet", "reacting_bonds": ["Co–Cl 2.15 Å, order 0.94"], "charges_e": ["Co +0.06"], "dipole_D": 4.51, "symmetry_number": 3}, "BCl2CH2CHCH2": {"spin": "singlet", "reacting_bonds": ["B–C 1.57 Å, order 1.14"], "charges_e": ["B +0.18"], "dipole_D": 1.27, "symmetry_number": 1}}, "reaction_enthalpy_at_298_K_kJ_mol": {"ωB97M-V": -24.2, "PW6B95-D3(BJ)": -12.9, "PBE0-D3(BJ)": -3.6, "r²SCAN-D4": 58.4, "CCSD(T)": 59.4, "range": "83.6 kJ/mol, 264% of their mean size", "signs": "differ"}, "of_which_zero_point_kJ_mol": -9.7, "reaction_entropy_at_298_K_J_mol_K": 69.2, "ωB97M-V_reaction_free_energy_at_1_bar_kJ_mol": {"100 °C": -49.3, "200 °C": -55.1, "300 °C": -60.8, "400 °C": -66.4}, "paths": [{"whole_spin": "singlet", "tries": 128, "path": "The lowest found. A lower one may exist.", "stages": [{"imaginary_mode_cm-1": "117i", "enthalpy_over_the_free_reactants_at_298_K_kJ_mol": {"ωB97M-V": 63.6, "PW6B95-D3(BJ)": 68.3, "PBE0-D3(BJ)": 69.9, "r²SCAN-D4": 99.5, "range": "35.9 kJ/mol, 48% of their mean size", "signs": "agree"}, "of_which_zero_point_kJ_mol": 1.7, "entropy_at_298_K_J_mol_K": -181.3, "parting": ["Co–C 2.10 Å, order 0.53; summed over that group's 3 donor atoms, 1.16", "B–Cl 1.91 Å, order 0.95"], "forming": ["Co–Cl 3.18 Å, order 0.17", "B–C 1.63 Å, order 0.97"], "charge_on_the_first_reactants_atoms_e": 0.53, "structure_Å": "Co 0.00 0.00 0.00; C -0.40 1.84 -1.11; H -1.17 2.33 -0.52; H 0.50 2.42 -1.36; C -0.70 0.72 -1.85; H -0.05 0.47 -2.69; C -1.91 -0.15 -1.63; H -2.12 -0.70 -2.56; H -1.64 -0.96 -0.90; C 0.00 -1.35 1.20; O -0.03 -2.20 1.94; C -0.02 1.25 1.35; O 0.09 2.00 2.18; C 1.34 -0.75 -0.96; O 2.26 -1.14 -1.50; Cl -4.62 -0.74 -1.15; B -3.26 0.50 -1.00; Cl -3.70 2.10 -1.83; Cl -2.95 0.82 0.85"}, {"repeated": "So it was repeated in ωB97X-V, which gave any structure and vibrations here. ", "saddle_between": "an intermediate with both the old and the new bonds and the products' complex, by descents on the potential, whose saddle is like this one", "imaginary_mode_cm-1": "44i", "enthalpy_over_the_free_reactants_at_298_K_kJ_mol": {"ωB97M-V": -7.2, "PW6B95-D3(BJ)": 5.7, "PBE0-D3(BJ)": 5.9, "r²SCAN-D4": 22.7, "range": "29.9 kJ/mol, 288% of their mean size", "signs": "differ"}, "of_which_zero_point_kJ_mol": 2.9, "entropy_at_298_K_J_mol_K": -174.8, "parting": ["Co–C 2.10 Å, order 0.57; summed over that group's 3 donor atoms, 1.10", "B–Cl 3.74 Å, order 0.03"], "forming": ["Co–Cl 2.26 Å, order 0.88", "B–C 1.57 Å, order 1.15"], "charge_on_the_first_reactants_atoms_e": 0.22, "structure_Å": "Co 0.00 0.00 0.00; C -0.64 1.34 -1.49; H -1.42 1.95 -1.02; H 0.23 1.88 -1.87; C -0.93 0.06 -1.95; H -0.20 -0.37 -2.66; C -2.30 -0.59 -2.01; H -2.30 -1.35 -2.82; H -2.53 -1.16 -1.09; C -0.16 -1.79 0.43; O -0.33 -2.87 0.71; C 0.60 1.18 1.28; O 0.90 1.92 2.09; C 1.61 -0.19 -0.76; O 2.62 -0.31 -1.26; Cl -3.46 1.83 -3.17; B -3.55 0.31 -2.31; Cl -1.98 0.23 1.08; Cl -5.15 -0.29 -1.90"}], "lowest_complexes_found": [{"what": "an intermediate with both the old and the new bonds", "enthalpy_over_the_free_reactants_at_298_K_kJ_mol": {"ωB97M-V": -29.4, "PW6B95-D3(BJ)": -15.3, "PBE0-D3(BJ)": -17.8, "r²SCAN-D4": 8.5, "range": "37.9 kJ/mol, 214% of their mean size", "signs": "differ"}, "entropy_at_298_K_J_mol_K": -175.6, "parting": ["Co–C 2.12 Å, order 0.57; summed over that group's 3 donor atoms, 1.13", "B–Cl 2.07 Å, order 0.67"], "forming": ["Co–Cl 2.27 Å, order 0.70", "B–C 1.60 Å, order 1.08"], "charge_on_the_first_reactants_atoms_e": 0.29}]}, {"whole_spin": "triplet", "tries": 176, "path": "The lowest found, which DFT didn't confirm whole, so it has no rate. A lower one may exist.", "stages": [{"no_saddle_in_DFT": "The potential has one between the reactants' complex and the products' complex. DFT converged one from it, but its descents didn't reach those minima.", "electronic_energy_of_the_potentials_saddle_over_the_free_reactants_kJ_mol": {"ωB97M-V": 82.7, "PW6B95-D3(BJ)": 84.6, "PBE0-D3(BJ)": 93.0, "r²SCAN-D4": 152.5, "range": "69.8 kJ/mol, 68% of their mean size", "signs": "agree"}}]}], "rates": {"whole_spin": "singlet", "°C": [100, 200, 300, 400], "log10_rate_constant_cm3_per_molecule_and_s": {"ωB97M-V": [-24.8, -22.8, -21.5, -20.5], "PW6B95-D3(BJ)": [-25.5, -23.3, -21.9, -20.9], "PBE0-D3(BJ)": [-25.7, -23.5, -22.1, -21.0], "r²SCAN-D4": [-29.9, -26.8, -24.8, -23.3], "range": [5.1, 4.0, 3.3, 2.8]}, "ωB97M-V_log10_chance_per_collision": [-15.3, -13.3, -12.0, -11.1], "ωB97M-V_limited_at_300_°C_by": "a saddle", "ωB97M-V_tunnelling_factor_at_the_highest_saddle": [1.0, 1.0, 1.0, 1.0]}, "doubts": ["Some of these results are doubtful; see the notes after them."], "notes_on_the_results": {"doubts": ["CCSD(T) is unsure for Co(CH2CHCH2)(CO)3, whose T1 diagnostic is 0.052.", "On the potential the singlet saddle's descent towards the reactants stops in a strained form, about 27 kJ/mol over them. The way between the two wasn't sought, so the barrier may be higher.", "The rate is the singlet path's, which the products in their lowest spins can reach only by a change of spin. That crossing wasn't calculated, and can make it far slower, unless they can first form in that spin at little cost."]}, "run_times": ["search over shapes, conformers and spins, with the learned potential OrbMol-v2, 4 runs (4 to 15 atoms): 11 to 78 s each on 4 vCPUs (AMD EPYC, Intel Xeon).", "ωB97X-D3(BJ) relaxations and vibrations, and single points in four functionals, in PySCF, 2 runs (11 to 15 atoms): 363 to 2,497 s each on 8 vCPUs (AMD EPYC).", "ωB97X-D3(BJ) relaxations and vibrations, and single points in four functionals, in PySCF (4 atoms): 66 s on 4 vCPUs (AMD EPYC).", "ωB97X-D3(BJ) relaxations and vibrations, and single points in four functionals, in PySCF (8 atoms): 2,742 s on 16 vCPUs (AMD EPYC).", "search for a reaction's path, with the learned potential OrbMol-v2, 4 runs (19 atoms): 590 to 841 s each on 16 vCPUs (AMD EPYC).", "ωB97X-D3(BJ) saddle search and vibrations, and single points in four functionals, in PySCF, 3 runs (19 atoms): 2,676 to 51,958 s each on 16 vCPUs (AMD EPYC, Intel Xeon).", "ωB97X-V saddle search and vibrations, and single points in four functionals, in PySCF (19 atoms): 3,605 s on 32 vCPUs (AMD EPYC).", "ωB97X-D3(BJ) relaxation of a complex, its vibrations, and single points in four functionals, in PySCF (19 atoms): 3,636 s on 16 vCPUs (AMD EPYC).", "CCSD(T) in a triple-zeta basis, and MP2 in that and a quadruple-zeta one, in PySCF, 2 runs (8 to 15 atoms): 4,518 to 5,087 s each on 32 vCPUs (AMD EPYC).", "CCSD(T) in a triple-zeta basis, and MP2 in that and a quadruple-zeta one, in PySCF (4 atoms): 63 s on 4 vCPUs (AMD EPYC).", "CCSD(T) in a triple-zeta basis, and MP2 in that and a quadruple-zeta one, in PySCF (11 atoms): 392 s on 8 vCPUs (AMD EPYC)."]}